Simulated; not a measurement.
{"material": "Fd-3m MgAl₂O₄(110) on Pnma Sb₂Se₃(100)", "family": "junctions of semiconductors and insulators", "design": {"substrate": "Sb2Se3", "film": "MgAl2O4", "fit": 1}, "method": "One abrupt interface between two stoichiometric slabs in vacuum, at 0 K, with the film strained to the substrate. Indices are on the axes of each space group's standard setting. Each crystal was relaxed beforehand in r²SCAN+rVV10 in VASP. The learned potential PET-MAD ranked its faces and endings, and with D3 chose the arrangement, and but for magnetic metals and some other magnets set the film's thinning and inner displacements and each slab's far face, which DFT holds as they are. r²SCAN+rVV10 in our DFT code (PAW, 480 eV, dipole correction) relaxed up to 6 Å on each side of the interface, and the same atoms of each slab alone, for up to three pairs of endings. The values are those of the pair with the highest work of separation less the cost of its two cuts, which is the potential's less what the bare slabs gain in DFT. Band edges are those of the unstrained bulk crystals in HSE06, plus any spin–orbit shift from r²SCAN in VASP, lined up by the atoms' potentials in each slab's middle, and followed to the interface along any field there.", "check_against_measurements": {"summary": "The valence offsets were compared with published measurements on 103 pairs, whatever face was measured, and the conduction offsets on 40, many of them derived from measured gaps. They were 0.91 and 0.93 eV off (root mean square). Half of the valence offsets were within 0.38 eV, but 19 missed by over 1 eV, and the worst by 3.9 eV. Sorted afterwards, those with a face that is said to be made neutral by a partly filled plane, or with a warning of a field, did no better than predicting no change, and those with a gap of over 6 eV were about 1.2 eV off. The work and the dipole are unchecked. About a fifth of the library was added after this comparison: most of its magnets, ordered alloys and semimetals, every crystal of over 24 atoms, and those with Pr, Nd or a noble gas.", "properties": {"valence offset": {"bar": "missed, with a mean error in a change of 0.92 eV, against a bar of 0.35 and 1.76 for predicting no change", "least_change_taken_as_resolved": "0.95 eV"}, "conduction offset": {"bar": "missed, with a mean error in a change of 0.70 eV, against a bar of 0.35 and 1.42 for predicting no change", "least_change_taken_as_resolved": "0.95 eV"}}}, "known_limit": "Our DFT code often warns that a k-mesh, which is shifted off Γ, lacks the crystal's symmetry. For 107 bulk crystals with that warning, the HSE06 gaps were within 0.1 eV of VASP's. Its effect on the slabs is untested.", "warnings": ["Nothing tests how far the two crystals would react in time, or whether this interface could be grown. Other faces, endings or oxygen contents can give very different values."], "caution": "Some of these results are doubtful; see the notes after them.", "substrate": {"formula": "Sb2Se3", "space_group": "Pnma", "lattice_lengths_A": [11.993, 3.991, 11.636], "face": "(100)", "cells_in_the_ending": 1, "outer_planes_before_relaxing": "Se, SbSe at 0.9 Å, SbSe at 2.0 Å, SbSe at 3.0 Å", "on_the_relaxed_bare_face": "each element's outermost atom lies at a depth of 0.0 Å for Se and 0.9 Å for Sb", "hse06_gap_eV": 1.34, "r2scan_rvv10_gap_without_spin_orbit_coupling_eV": 1.12, "spin_orbit_coupling_included": true, "bare_ionisation_energy_eV": 5.48, "bare_electron_affinity_eV": 4.13}, "film": {"formula": "MgAl2O4", "space_group": "Fd-3m", "lattice_lengths_A": [8.062, 8.062, 8.062], "face": "(110)", "cells_in_the_ending": 1, "outer_planes_before_relaxing": "AlO, O at 0.3 Å, Mg₂Al₂O₄ at 1.6 Å, Al₂O₂ at 2.9 Å (the cut goes through a plane of Al₂O₂, and leaves it partly filled, with AlO)", "on_the_relaxed_bare_face": "each element's outermost atom lies at a depth of 0.0 Å for O, 0.5 Å for Al and 1.4 Å for Mg", "note": "The lattice lengths are the unstrained crystal's, and the bare levels the strained film's.", "hse06_gap_eV": 7.27, "r2scan_rvv10_gap_without_spin_orbit_coupling_eV": 6.22, "spin_orbit_coupling_included": false, "bare_ionisation_energy_eV": 8.37, "bare_electron_affinity_eV": 1.1}, "fit": "2 cells of MgAl₂O₄(110) on 2 of Sb₂Se₃(100), with [001] along [010], in 92.9 Å² and 276 atoms; the film is strained by +2.1% and −1.0% in the plane and +0.2% along its normal", "values": {"valence_offset_eV": -2.33, "conduction_offset_eV": 3.6, "work_of_separation_J_per_m2": 0.6, "shortest_distance_across_A": 2.2, "interface_dipole_eV": 0.57, "alignment": "straddling (type I), with the lower conduction edge in Sb₂Se₃ and the higher valence edge in Sb₂Se₃"}, "standard_errors": {}, "definitions": {"valence_offset_eV": "The film's valence edge less the substrate's.", "conduction_offset_eV": "The film's conduction edge less the substrate's.", "work_of_separation_J_per_m2": "The energy to part the interface into two relaxed slabs, with the film still strained.", "shortest_distance_across_A": "The shortest distance between an atom of the substrate and one of the film.", "interface_dipole_eV": "How far joining raises the film's levels against the substrate's, from where a common vacuum level puts them."}, "search": ["the learned potential PET-MAD, with D3's dispersion, relaxed 32 placings, and has a work of separation of 0.65 J/m² for this one", "Sb₂Se₃ ends, before relaxing and in one cell of its face, in Se, SbSe at 0.9 Å, SbSe at 2.0 Å, SbSe at 3.0 Å", "MgAl₂O₄ ends, before relaxing and in one cell of its face, in AlO, O at 0.3 Å, Mg₂Al₂O₄ at 1.6 Å, Al₂O₂ at 2.9 Å (the cut goes through a plane of Al₂O₂, and leaves it partly filled, with AlO)"], "other_endings": [], "bonding": "shortest distance across 2.20 Å (O–Sb, the film's atom first); contacts within 1.17 times their covalent radii and 0.7 Å of both atoms' shortest: O–Sb 1.1 per nm² at 2.20 Å, Al–Se 1.1 per nm² at 2.54 Å, Mg–Se 1.1 per nm² at 2.72 Å, Al–Sb 1.1 per nm² at 2.95 Å", "structure": {"cell_A": [[7.983, 0.0, 0.0], [0.0, 11.636, 0.0], [0.0, 0.0, 57.6]], "symbols": "Se Sb Se Se Sb Sb Se Se Sb Se Se Sb Se Se Sb Sb Se Se Sb Se Se Sb Se Se Sb Sb Se Se Sb Se Se Sb Se Se Sb Sb Se Se Sb Se Se Sb Se Se Sb Sb Se Se Sb Se Se Sb Se Se Sb Sb Se Se Sb Se Se Sb Se Se Sb Sb Se Se Sb Se Se Sb Se Se Sb Sb Se Se Sb Se O Al O Mg Mg Al Al O O O O O O Al Al O O Mg Mg Al Al O O O O O O Al Al O O Mg Mg Al Al O O O O O O Al Al O O Mg Mg Al Al O O O O O O Al Al O O Mg Mg Al Al O O O O O O Al Al O O Mg Mg Al Al O O O O O O Al Al O O Mg Mg Al Al O O O O O Al O O Al O Mg Mg Al Al O O O O O O Al Al O O Mg Mg Al Al O O O O O O Al Al O O Mg Mg Al Al O O O O O O Al Al O O Mg Mg Al Al O O O O O O Al Al O O Mg Mg Al Al O O O O O O Al Al O O Mg Mg Al Al O O O O O O Al Al O O Mg Mg Al Al O O O O O Al O", "substrate_atoms": 80, "positions_from_the_learned_potential_A": [[0.99, 2.22, 6.52], [2.99, 0.53, 7.39], [2.99, 5.28, 7.34], [1.0, 10.08, 8.52], [0.99, 4.04, 8.58], [2.99, 7.88, 9.5], [2.99, 1.49, 9.77], [0.99, 6.42, 10.6], [0.99, 11.21, 10.85], [2.99, 9.39, 11.67], [1.0, 3.57, 12.62], [2.99, 5.38, 13.4], [2.99, 0.63, 13.62], [1.0, 7.3, 14.51], [1.0, 2.0, 14.79], [2.99, 9.64, 15.51], [2.99, 4.33, 15.79], [1.0, 11.0, 16.68], [1.0, 6.26, 16.89], [2.99, 8.07, 17.67], [1.0, 2.25, 18.62], [2.99, 0.44, 19.4], [2.99, 5.18, 19.61], [1.0, 10.15, 20.5], [1.0, 3.82, 20.78], [2.99, 7.81, 21.5], [2.99, 1.49, 21.78], [1.0, 6.45, 22.67], [1.0, 11.2, 22.88], [2.99, 9.39, 23.66], [0.95, 3.59, 24.62], [2.83, 5.53, 25.49], [2.97, 0.61, 25.69], [0.96, 7.14, 26.71], [1.02, 2.09, 26.79], [2.92, 9.74, 27.74], [3.02, 4.22, 27.74], [1.01, 11.08, 28.97], [0.48, 5.87, 29.22], [2.96, 8.02, 29.83], [4.99, 2.22, 6.52], [6.98, 0.53, 7.39], [6.98, 5.28, 7.34], [4.99, 10.08, 8.52], [4.98, 4.04, 8.58], [6.98, 7.88, 9.5], [6.98, 1.49, 9.77], [4.99, 6.42, 10.6], [4.98, 11.21, 10.85], [6.99, 9.39, 11.67], [4.99, 3.57, 12.62], [6.99, 5.38, 13.4], [6.99, 0.63, 13.62], [4.99, 7.3, 14.51], [4.99, 2.0, 14.79], [6.99, 9.64, 15.51], [6.99, 4.33, 15.79], [4.99, 11.0, 16.68], [4.99, 6.26, 16.89], [6.99, 8.07, 17.67], [4.99, 2.25, 18.62], [6.99, 0.44, 19.4], [6.99, 5.18, 19.61], [4.99, 10.15, 20.5], [4.99, 3.82, 20.78], [6.99, 7.81, 21.5], [6.99, 1.49, 21.78], [4.99, 6.45, 22.67], [4.99, 11.2, 22.88], [6.99, 9.39, 23.66], [5.0, 3.62, 24.55], [6.98, 5.46, 25.38], [7.06, 0.59, 25.66], [4.94, 7.37, 26.45], [4.84, 2.2, 26.7], [7.14, 10.1, 27.38], [6.91, 4.3, 27.73], [5.05, 11.09, 28.67], [4.78, 6.48, 28.82], [6.93, 7.99, 29.67], [6.94, 10.81, 51.08], [5.34, 10.78, 50.58], [3.53, 10.78, 50.63], [0.34, 10.78, 49.71], [6.33, 7.86, 49.41], [3.25, 9.46, 49.29], [3.25, 0.46, 49.28], [5.18, 0.5, 49.37], [1.5, 0.67, 49.36], [5.19, 9.41, 49.38], [1.5, 9.25, 49.36], [3.51, 10.77, 48.02], [3.3, 7.87, 48.31], [1.33, 2.05, 48.15], [5.39, 10.77, 47.91], [7.25, 10.78, 47.9], [7.44, 7.87, 47.88], [4.36, 7.87, 46.62], [2.27, 10.78, 46.54], [7.39, 0.59, 46.6], [7.39, 9.32, 46.6], [1.27, 9.13, 46.59], [5.48, 9.48, 46.57], [1.27, 0.78, 46.59], [5.47, 0.44, 46.57], [7.46, 2.05, 45.33], [7.27, 10.78, 45.33], [5.37, 10.77, 45.17], [1.38, 2.05, 45.17], [3.28, 7.87, 45.01], [3.47, 10.77, 45.01], [0.4, 10.77, 43.74], [6.35, 2.05, 43.74], [3.37, 9.32, 43.74], [3.37, 0.59, 43.74], [5.27, 0.42, 43.74], [1.47, 0.76, 43.74], [5.27, 9.49, 43.74], [1.48, 9.15, 43.74], [3.47, 10.77, 42.48], [3.28, 2.05, 42.48], [1.38, 7.87, 42.32], [5.37, 10.77, 42.32], [7.27, 10.78, 42.16], [7.46, 2.05, 42.16], [4.39, 2.05, 40.89], [2.36, 10.78, 40.89], [7.36, 0.59, 40.89], [7.36, 9.32, 40.89], [1.28, 9.15, 40.89], [5.47, 9.49, 40.89], [1.28, 0.77, 40.89], [5.47, 0.42, 40.89], [7.46, 7.87, 39.62], [7.27, 10.78, 39.62], [5.37, 10.77, 39.46], [1.38, 7.87, 39.46], [3.28, 2.05, 39.3], [3.47, 10.77, 39.3], [0.4, 10.77, 38.03], [6.35, 7.87, 38.03], [3.37, 9.32, 38.03], [3.37, 0.59, 38.03], [5.27, 0.42, 38.03], [1.47, 0.76, 38.03], [5.27, 9.49, 38.03], [1.48, 9.15, 38.03], [3.47, 10.77, 36.77], [3.28, 7.87, 36.77], [1.38, 7.87, 36.61], [5.37, 10.77, 36.61], [7.27, 10.78, 36.45], [7.46, 7.87, 36.45], [4.34, 7.88, 35.12], [2.25, 10.77, 35.24], [7.38, 0.6, 35.17], [7.38, 9.32, 35.16], [1.27, 9.12, 35.18], [5.48, 9.47, 35.19], [1.27, 0.79, 35.22], [5.47, 0.42, 35.24], [7.43, 7.86, 33.86], [7.25, 10.78, 33.9], [5.36, 10.79, 33.86], [1.32, 7.89, 33.59], [3.36, 7.88, 33.37], [3.48, 10.68, 33.77], [0.33, 10.89, 32.13], [6.3, 7.92, 32.29], [3.25, 9.48, 32.36], [3.22, 0.47, 32.62], [5.05, 0.55, 32.6], [1.49, 0.72, 32.52], [5.27, 9.57, 32.27], [1.45, 9.28, 32.39], [3.44, 10.94, 31.2], [5.3, 11.04, 31.17], [6.91, 0.13, 31.04], [6.94, 4.99, 51.08], [5.34, 4.96, 50.58], [3.53, 4.96, 50.63], [0.34, 4.96, 49.71], [6.33, 2.04, 49.41], [3.25, 3.64, 49.29], [3.25, 6.27, 49.28], [5.18, 6.32, 49.37], [1.5, 6.49, 49.36], [5.19, 3.59, 49.38], [1.5, 3.43, 49.36], [3.51, 4.95, 48.02], [3.3, 2.05, 48.31], [1.33, 7.87, 48.15], [5.39, 4.96, 47.91], [7.25, 4.96, 47.9], [7.44, 2.05, 47.88], [4.36, 2.05, 46.62], [2.27, 4.96, 46.54], [7.39, 6.41, 46.6], [7.39, 3.5, 46.6], [1.27, 3.31, 46.59], [5.48, 3.66, 46.57], [1.27, 6.6, 46.59], [5.47, 6.26, 46.57], [7.46, 7.87, 45.33], [7.27, 4.96, 45.33], [5.37, 4.96, 45.17], [1.38, 7.87, 45.17], [3.28, 2.05, 45.01], [3.47, 4.96, 45.01], [0.4, 4.96, 43.74], [6.35, 7.87, 43.74], [3.37, 3.5, 43.74], [3.37, 6.41, 43.74], [5.27, 6.24, 43.74], [1.47, 6.58, 43.74], [5.27, 3.68, 43.74], [1.48, 3.33, 43.74], [3.47, 4.96, 42.48], [3.28, 7.87, 42.48], [1.38, 2.05, 42.32], [5.37, 4.96, 42.32], [7.27, 4.96, 42.16], [7.46, 7.87, 42.16], [4.39, 7.86, 40.89], [2.36, 4.96, 40.89], [7.36, 6.41, 40.89], [7.36, 3.5, 40.89], [1.28, 3.33, 40.89], [5.47, 3.67, 40.89], [1.28, 6.58, 40.89], [5.47, 6.24, 40.89], [7.46, 2.05, 39.62], [7.27, 4.96, 39.62], [5.37, 4.96, 39.46], [1.38, 2.05, 39.46], [3.28, 7.87, 39.3], [3.47, 4.96, 39.3], [0.4, 4.96, 38.03], [6.35, 2.05, 38.03], [3.37, 3.5, 38.03], [3.37, 6.41, 38.03], [5.27, 6.24, 38.03], [1.47, 6.58, 38.03], [5.27, 3.68, 38.03], [1.48, 3.33, 38.03], [3.47, 4.96, 36.77], [3.28, 2.05, 36.77], [1.38, 2.05, 36.61], [5.37, 4.96, 36.61], [7.27, 4.96, 36.45], [7.46, 2.05, 36.45], [4.4, 2.04, 35.16], [2.3, 4.96, 35.21], [7.39, 6.43, 35.18], [7.37, 3.49, 35.18], [1.26, 3.33, 35.2], [5.47, 3.67, 35.21], [1.28, 6.6, 35.17], [5.47, 6.27, 35.2], [7.43, 2.07, 33.89], [7.26, 4.96, 33.91], [5.41, 4.96, 33.87], [1.33, 2.09, 33.68], [3.27, 2.1, 33.57], [3.55, 4.96, 33.72], [0.38, 4.92, 32.28], [6.48, 1.79, 32.21], [3.31, 3.61, 32.5], [3.3, 6.29, 32.43], [5.27, 6.25, 32.37], [1.52, 6.47, 32.41], [5.28, 3.5, 32.31], [1.55, 3.43, 32.41], [3.56, 4.91, 31.14], [5.4, 4.89, 31.18], [7.11, 4.89, 30.72]], "relaxed_positions_A": [[0.99, 2.22, 6.52], [2.99, 0.53, 7.39], [2.99, 5.28, 7.34], [1.0, 10.08, 8.52], [0.99, 4.04, 8.58], [2.99, 7.88, 9.5], [2.99, 1.49, 9.77], [0.99, 6.42, 10.6], [0.99, 11.21, 10.85], [2.99, 9.39, 11.67], [1.0, 3.57, 12.62], [2.99, 5.38, 13.4], [2.99, 0.63, 13.62], [1.0, 7.3, 14.51], [1.0, 2.0, 14.79], [2.99, 9.64, 15.51], [2.99, 4.33, 15.79], [1.0, 11.0, 16.68], [1.0, 6.26, 16.89], [2.99, 8.07, 17.67], [1.0, 2.25, 18.62], [2.99, 0.44, 19.4], [2.99, 5.18, 19.61], [1.0, 10.15, 20.5], [1.0, 3.82, 20.78], [2.99, 7.81, 21.5], [2.99, 1.49, 21.78], [1.0, 6.45, 22.67], [1.0, 11.2, 22.88], [2.99, 9.39, 23.66], [0.96, 3.58, 24.6], [2.84, 5.52, 25.45], [2.95, 0.61, 25.66], [0.97, 7.1, 26.69], [1.0, 2.09, 26.77], [2.93, 9.77, 27.69], [3.03, 4.21, 27.71], [1.02, 11.1, 28.95], [0.45, 5.86, 29.24], [2.95, 8.04, 29.77], [4.99, 2.22, 6.52], [6.98, 0.53, 7.39], [6.98, 5.28, 7.34], [4.99, 10.08, 8.52], [4.98, 4.04, 8.58], [6.98, 7.88, 9.5], [6.98, 1.49, 9.77], [4.99, 6.42, 10.6], [4.98, 11.21, 10.85], [6.99, 9.39, 11.67], [4.99, 3.57, 12.62], [6.99, 5.38, 13.4], [6.99, 0.63, 13.62], [4.99, 7.3, 14.51], [4.99, 2.0, 14.79], [6.99, 9.64, 15.51], [6.99, 4.33, 15.79], [4.99, 11.0, 16.68], [4.99, 6.26, 16.89], [6.99, 8.07, 17.67], [4.99, 2.25, 18.62], [6.99, 0.44, 19.4], [6.99, 5.18, 19.61], [4.99, 10.15, 20.5], [4.99, 3.82, 20.78], [6.99, 7.81, 21.5], [6.99, 1.49, 21.78], [4.99, 6.45, 22.67], [4.99, 11.2, 22.88], [6.99, 9.39, 23.66], [5.01, 3.59, 24.52], [7.01, 5.48, 25.36], [7.06, 0.58, 25.63], [4.94, 7.38, 26.4], [4.82, 2.22, 26.67], [7.14, 10.11, 27.37], [6.9, 4.3, 27.7], [5.06, 11.1, 28.66], [4.78, 6.5, 28.78], [6.93, 8.01, 29.66], [6.94, 10.81, 51.1], [5.34, 10.79, 50.6], [3.53, 10.78, 50.65], [0.34, 10.78, 49.73], [6.33, 7.87, 49.43], [3.26, 9.46, 49.31], [3.26, 0.46, 49.3], [5.18, 0.51, 49.39], [1.5, 0.68, 49.38], [5.19, 9.42, 49.4], [1.5, 9.25, 49.38], [3.52, 10.78, 48.04], [3.3, 7.87, 48.33], [1.33, 2.06, 48.17], [5.4, 10.78, 47.92], [7.26, 10.78, 47.91], [7.45, 7.87, 47.9], [4.37, 7.87, 46.64], [2.28, 10.78, 46.56], [7.39, 0.6, 46.62], [7.39, 9.32, 46.62], [1.28, 9.14, 46.61], [5.48, 9.48, 46.59], [1.28, 0.79, 46.61], [5.48, 0.44, 46.59], [7.46, 2.05, 45.35], [7.28, 10.78, 45.35], [5.37, 10.78, 45.19], [1.38, 2.05, 45.19], [3.29, 7.87, 45.03], [3.47, 10.78, 45.03], [0.4, 10.78, 43.76], [6.35, 2.05, 43.76], [3.38, 9.32, 43.76], [3.38, 0.6, 43.76], [5.28, 0.43, 43.76], [1.48, 0.77, 43.76], [5.27, 9.5, 43.76], [1.48, 9.15, 43.76], [3.47, 10.78, 42.5], [3.29, 2.05, 42.5], [1.38, 7.87, 42.34], [5.37, 10.78, 42.33], [7.28, 10.78, 42.17], [7.46, 2.05, 42.17], [4.4, 2.05, 40.91], [2.36, 10.78, 40.91], [7.37, 0.6, 40.91], [7.37, 9.32, 40.91], [1.29, 9.16, 40.91], [5.47, 9.49, 40.91], [1.28, 0.77, 40.91], [5.48, 0.43, 40.91], [7.46, 7.87, 39.64], [7.28, 10.78, 39.64], [5.37, 10.78, 39.48], [1.38, 7.87, 39.48], [3.29, 2.05, 39.32], [3.47, 10.78, 39.32], [0.4, 10.78, 38.05], [6.35, 7.87, 38.05], [3.38, 9.32, 38.05], [3.38, 0.6, 38.05], [5.28, 0.43, 38.05], [1.48, 0.77, 38.05], [5.27, 9.5, 38.05], [1.48, 9.15, 38.05], [3.47, 10.78, 36.79], [3.29, 7.87, 36.79], [1.38, 7.87, 36.63], [5.37, 10.78, 36.63], [7.28, 10.78, 36.47], [7.46, 7.87, 36.46], [4.34, 7.88, 35.14], [2.26, 10.77, 35.27], [7.39, 0.6, 35.19], [7.38, 9.33, 35.18], [1.27, 9.12, 35.19], [5.48, 9.47, 35.21], [1.28, 0.79, 35.23], [5.48, 0.43, 35.26], [7.43, 7.87, 33.88], [7.25, 10.79, 33.91], [5.37, 10.79, 33.87], [1.32, 7.9, 33.61], [3.36, 7.89, 33.39], [3.48, 10.7, 33.78], [0.34, 10.89, 32.15], [6.3, 7.92, 32.31], [3.25, 9.49, 32.38], [3.22, 0.48, 32.62], [5.06, 0.56, 32.61], [1.49, 0.72, 32.52], [5.27, 9.57, 32.29], [1.46, 9.28, 32.4], [3.46, 10.94, 31.21], [5.3, 11.04, 31.19], [6.91, 0.12, 31.03], [6.94, 5.0, 51.1], [5.34, 4.97, 50.6], [3.53, 4.96, 50.65], [0.34, 4.97, 49.73], [6.33, 2.05, 49.43], [3.26, 3.65, 49.31], [3.26, 6.28, 49.3], [5.18, 6.33, 49.39], [1.5, 6.49, 49.38], [5.19, 3.6, 49.4], [1.5, 3.43, 49.38], [3.52, 4.96, 48.04], [3.3, 2.06, 48.33], [1.33, 7.87, 48.17], [5.4, 4.96, 47.92], [7.26, 4.96, 47.91], [7.45, 2.05, 47.9], [4.37, 2.05, 46.64], [2.28, 4.96, 46.56], [7.39, 6.42, 46.62], [7.39, 3.51, 46.62], [1.28, 3.32, 46.61], [5.48, 3.66, 46.59], [1.28, 6.61, 46.61], [5.48, 6.26, 46.59], [7.46, 7.87, 45.35], [7.28, 4.96, 45.35], [5.37, 4.96, 45.19], [1.38, 7.87, 45.19], [3.29, 2.05, 45.03], [3.47, 4.96, 45.03], [0.4, 4.96, 43.76], [6.35, 7.87, 43.76], [3.38, 3.51, 43.76], [3.38, 6.42, 43.76], [5.28, 6.25, 43.76], [1.48, 6.59, 43.76], [5.27, 3.68, 43.76], [1.48, 3.34, 43.76], [3.47, 4.96, 42.5], [3.29, 7.87, 42.5], [1.38, 2.05, 42.34], [5.37, 4.96, 42.33], [7.28, 4.96, 42.17], [7.46, 7.87, 42.17], [4.4, 7.87, 40.91], [2.36, 4.96, 40.91], [7.37, 6.42, 40.91], [7.37, 3.51, 40.91], [1.29, 3.34, 40.91], [5.47, 3.68, 40.91], [1.28, 6.59, 40.91], [5.48, 6.24, 40.91], [7.46, 2.05, 39.64], [7.28, 4.96, 39.64], [5.37, 4.96, 39.48], [1.38, 2.05, 39.48], [3.29, 7.87, 39.32], [3.47, 4.96, 39.32], [0.4, 4.96, 38.05], [6.35, 2.05, 38.05], [3.38, 3.51, 38.05], [3.38, 6.42, 38.05], [5.28, 6.25, 38.05], [1.48, 6.59, 38.05], [5.27, 3.68, 38.05], [1.48, 3.34, 38.05], [3.47, 4.96, 36.79], [3.29, 2.05, 36.79], [1.38, 2.05, 36.63], [5.37, 4.96, 36.63], [7.28, 4.96, 36.47], [7.46, 2.05, 36.46], [4.4, 2.05, 35.18], [2.31, 4.96, 35.24], [7.39, 6.43, 35.2], [7.38, 3.49, 35.2], [1.27, 3.34, 35.21], [5.48, 3.68, 35.22], [1.29, 6.61, 35.18], [5.47, 6.27, 35.21], [7.44, 2.07, 33.91], [7.26, 4.96, 33.92], [5.41, 4.96, 33.87], [1.33, 2.09, 33.69], [3.28, 2.1, 33.57], [3.55, 4.97, 33.72], [0.38, 4.93, 32.29], [6.49, 1.8, 32.21], [3.31, 3.61, 32.5], [3.29, 6.29, 32.44], [5.27, 6.26, 32.38], [1.52, 6.48, 32.41], [5.28, 3.52, 32.33], [1.54, 3.43, 32.42], [3.57, 4.92, 31.14], [5.4, 4.91, 31.19], [7.1, 4.92, 30.72]], "largest_force_eV_per_A": 0.052}, "notes_on_the_results": {"warnings": ["MgAl₂O₄'s bare levels, and so the dipole, are those of its partly filled plane, and may be far from a real surface's. So may the line-up, where the crystals hardly bond."]}, "run_times": ["structure search with the learned potential PET-MAD and D3 (276 atoms): 875 s on 16 vCPUs (Intel Xeon).", "r²SCAN+rVV10 potentials and edges of a bulk crystal in our DFT code, 2 runs (14 to 20 atoms): 4 to 27 s each on 16 vCPUs (AMD EPYC).", "HSE06 band edges of a bulk crystal in our DFT code, 2 runs (14 to 20 atoms): 11 to 43 s each on 16 vCPUs (AMD EPYC, Intel Xeon).", "r²SCAN+rVV10 relaxation of a slab in our DFT code, 3 runs (80 to 276 atoms): 123 to 1,512 s each on 16 vCPUs (AMD EPYC, Intel Xeon).", "r²SCAN+rVV10 single point of a slab in our DFT code, 3 runs (80 to 276 atoms): 69 to 541 s each on 16 vCPUs (AMD EPYC)."]}